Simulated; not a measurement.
{"material": "Pnma TaVO₅(010) on R3m InSe(0001)", "family": "junctions of semiconductors and insulators", "design": {"substrate": "InSe R3m", "film": "TaVO5", "fit": 1}, "method": "One abrupt interface between two stoichiometric slabs in vacuum, at 0 K, with the film strained to the substrate. Indices are on the axes of each space group's standard setting. Each crystal was relaxed beforehand in r²SCAN+rVV10 in VASP. The learned potential PET-MAD ranked its faces and endings, and with D3 chose the arrangement, and but for magnetic metals and some other magnets set the film's thinning and inner displacements and each slab's far face, which DFT holds as they are. r²SCAN+rVV10 in our DFT code (PAW, 480 eV, dipole correction) relaxed up to 6 Å on each side of the interface, and the same atoms of each slab alone, for up to three pairs of endings. The values are those of the pair with the highest work of separation less the cost of its two cuts, which is the potential's less what the bare slabs gain in DFT. Band edges are those of the unstrained bulk crystals in HSE06, plus any spin–orbit shift from r²SCAN in VASP, lined up by the atoms' potentials in each slab's middle, and followed to the interface along any field there.", "check_against_measurements": {"summary": "The valence offsets were compared with published measurements on 103 pairs, whatever face was measured, and the conduction offsets on 40, many of them derived from measured gaps. They were 0.91 and 0.93 eV off (root mean square). Half of the valence offsets were within 0.38 eV, but 19 missed by over 1 eV, and the worst by 3.9 eV. Sorted afterwards, those with a face that is said to be made neutral by a partly filled plane, or with a warning of a field, did no better than predicting no change, and those with a gap of over 6 eV were about 1.2 eV off. The work and the dipole are unchecked. About a fifth of the library was added after this comparison: most of its magnets, ordered alloys and semimetals, every crystal of over 24 atoms, and those with Pr, Nd or a noble gas.", "properties": {"valence offset": {"bar": "missed, with a mean error in a change of 0.92 eV, against a bar of 0.35 and 1.76 for predicting no change", "least_change_taken_as_resolved": "0.95 eV"}, "conduction offset": {"bar": "missed, with a mean error in a change of 0.70 eV, against a bar of 0.35 and 1.42 for predicting no change", "least_change_taken_as_resolved": "0.95 eV"}}}, "known_limit": "Our DFT code often warns that a k-mesh, which is shifted off Γ, lacks the crystal's symmetry. For 107 bulk crystals with that warning, the HSE06 gaps were within 0.1 eV of VASP's. Its effect on the slabs is untested.", "warnings": ["Only those faces of TaVO₅ that have small cells were tried, so it may have one of lower energy.", "Nothing tests how far the two crystals would react in time, or whether this interface could be grown. Other faces, endings or oxygen contents can give very different values."], "caution": "Some of these results are doubtful; see the notes after them.", "substrate": {"formula": "InSe", "space_group": "R3m", "lattice_lengths_A": [4.022, 4.022, 25.297], "face": "(0001)", "cells_in_the_ending": 1, "outer_planes_before_relaxing": "Se, In at 1.3 Å", "on_the_relaxed_bare_face": "each element's outermost atom lies at a depth of 0.0 Å for Se and 1.3 Å for In", "hse06_gap_eV": 1.12, "r2scan_rvv10_gap_without_spin_orbit_coupling_eV": 0.8, "spin_orbit_coupling_included": true, "bare_ionisation_energy_eV": 5.68, "bare_electron_affinity_eV": 4.56}, "film": {"formula": "TaVO5", "space_group": "Pnma", "lattice_lengths_A": [11.886, 5.54, 6.951], "face": "(010)", "cells_in_the_ending": 1, "outer_planes_before_relaxing": "O₃, Ta₂V₂O₄ at 1.4 Å, O₆ at 2.8 Å (the cut goes through a plane of O₆, and leaves it partly filled, with O₃)", "on_the_relaxed_bare_face": "each element's outermost atom lies at a depth of 0.0 Å for O, 1.4 Å for V and 1.7 Å for Ta", "note": "The lattice lengths are the unstrained crystal's, and the bare levels the strained film's.", "hse06_gap_eV": 3.5, "r2scan_rvv10_gap_without_spin_orbit_coupling_eV": 2.52, "spin_orbit_coupling_included": true, "bare_ionisation_energy_eV": 9.59, "bare_electron_affinity_eV": 6.09}, "fit": "1 cell of TaVO₅(010) on 6 of InSe(0001), with [001] along [10-10], in 84.1 Å² and 170 atoms; the film is strained by +1.5% and +0.2% in the plane and −0.6% along its normal", "values": {"valence_offset_eV": -3.4, "conduction_offset_eV": -1.02, "work_of_separation_J_per_m2": 0.18, "shortest_distance_across_A": 3.1, "interface_dipole_eV": 0.51, "alignment": "staggered (type II), with the lower conduction edge in TaVO₅ and the higher valence edge in InSe"}, "standard_errors": {"valence_offset_eV": 0.2, "conduction_offset_eV": 0.2, "interface_dipole_eV": 0.2}, "definitions": {"valence_offset_eV": "The film's valence edge less the substrate's.", "conduction_offset_eV": "The film's conduction edge less the substrate's.", "work_of_separation_J_per_m2": "The energy to part the interface into two relaxed slabs, with the film still strained.", "shortest_distance_across_A": "The shortest distance between an atom of the substrate and one of the film.", "interface_dipole_eV": "How far joining raises the film's levels against the substrate's, from where a common vacuum level puts them.", "standard_errors": "Rough allowances for tied endings, a field in a slab, charge in r²SCAN's bands or a semimetal's gap on the k-mesh. They aren't statistical, and leave out the method's own error."}, "search": ["the learned potential PET-MAD, with D3's dispersion, relaxed 32 placings, and has a work of separation of 0.32 J/m² for this one", "InSe ends, before relaxing and in one cell of its face, in Se, In at 1.3 Å", "TaVO₅ ends, before relaxing and in one cell of its face, in O₃, Ta₂V₂O₄ at 1.4 Å, O₆ at 2.8 Å (the cut goes through a plane of O₆, and leaves it partly filled, with O₃)"], "other_endings": [], "bonding": "shortest distance across 3.10 Å (O–Se, the film's atom first); contacts within 1.17 times their covalent radii and 0.7 Å of both atoms' shortest: none", "structure": {"cell_A": [[0.0, 6.966, 0.0], [-12.066, 0.0, 0.0], [0.0, 0.0, 57.6]], "symbols": "Se In In Se Se In In Se Se In In Se Se In In Se Se In In Se Se In In Se Se In In Se Se In In Se Se In In Se Se In In Se Se In In Se Se In In Se Se In In Se Se In In Se Se In In Se Se In In Se Se In In Se Se In In Se O O O Ta Ta V V O O O O O O O O O O Ta Ta V V O O O O O O O O O O Ta Ta V V O O O O O O O O O O Ta Ta V V O O O O O O O O O O Ta Ta V V O O O O O O O O O O Ta Ta V V O O O O O O O O O O Ta Ta V V O O O O O O O", "substrate_atoms": 72, "positions_from_the_learned_potential_A": [[-6.03, 3.49, 6.93], [-8.04, 2.33, 8.2], [-8.04, 2.32, 11.0], [-4.02, 0.0, 12.27], [-8.04, 2.32, 15.37], [-6.03, 1.16, 16.64], [-6.03, 1.16, 19.43], [-8.04, 2.32, 20.7], [-6.03, 1.16, 23.8], [-8.04, 0.0, 25.06], [-10.07, 3.48, 27.86], [-6.08, 1.15, 29.15], [-8.04, 0.01, 6.93], [-10.05, 5.81, 8.2], [-10.06, 5.81, 11.0], [-6.03, 3.48, 12.27], [-10.06, 5.81, 15.37], [-8.04, 4.64, 16.64], [-8.04, 4.64, 19.43], [-10.06, 5.81, 20.7], [-8.04, 4.64, 23.8], [-10.06, 3.48, 25.07], [-0.0, 6.96, 27.86], [-8.06, 4.65, 29.06], [-2.01, 3.49, 6.93], [-4.02, 2.33, 8.2], [-4.02, 2.32, 11.0], [-0.0, 0.0, 12.27], [-4.02, 2.32, 15.37], [-2.01, 1.16, 16.64], [-2.01, 1.16, 19.43], [-4.02, 2.32, 20.7], [-2.01, 1.16, 23.8], [-4.03, 6.96, 25.14], [-6.02, 3.45, 27.89], [-1.99, 1.16, 29.09], [-4.02, 0.01, 6.93], [-6.03, 5.81, 8.2], [-6.03, 5.81, 11.0], [-2.01, 3.48, 12.27], [-6.03, 5.81, 15.37], [-4.02, 4.64, 16.64], [-4.02, 4.64, 19.43], [-6.03, 5.81, 20.7], [-4.02, 4.64, 23.8], [-6.03, 3.48, 25.09], [-8.04, 0.02, 27.84], [-4.01, 4.59, 29.13], [-10.05, 3.49, 6.93], [-12.06, 2.33, 8.2], [-0.0, 2.32, 11.0], [-8.04, 0.0, 12.27], [-0.0, 2.32, 15.37], [-10.06, 1.16, 16.64], [-10.06, 1.16, 19.43], [0.0, 2.32, 20.7], [-10.06, 1.16, 23.8], [-0.0, 0.0, 25.08], [-2.01, 3.47, 27.86], [-10.05, 1.16, 29.11], [-12.06, 0.01, 6.93], [-2.01, 5.81, 8.2], [-2.01, 5.81, 11.0], [-10.06, 3.48, 12.27], [-2.01, 5.81, 15.37], [-12.07, 4.64, 16.64], [0.0, 4.64, 19.43], [-2.01, 5.81, 20.7], [-0.0, 4.64, 23.8], [-2.01, 3.48, 25.08], [-4.04, 6.94, 27.97], [-0.0, 4.65, 29.12], [-5.98, 3.71, 50.35], [-0.54, 2.05, 50.39], [-3.88, 0.0, 50.67], [-9.85, 5.78, 48.82], [-3.85, 6.84, 48.96], [-6.56, 4.46, 49.1], [-0.37, 1.06, 49.18], [-8.34, 4.99, 49.55], [-1.91, 0.45, 48.73], [-5.58, 5.84, 48.77], [-11.19, 6.72, 49.72], [-9.14, 0.15, 47.79], [-3.15, 5.26, 47.87], [-10.68, 4.55, 47.78], [-4.65, 1.33, 47.97], [-11.78, 2.0, 47.82], [-6.38, 3.39, 47.7], [-11.46, 3.3, 46.41], [-5.4, 2.2, 46.48], [-2.78, 4.61, 46.38], [-8.75, 0.97, 46.27], [-1.08, 4.2, 46.44], [-7.07, 1.09, 46.26], [-3.73, 3.21, 46.23], [-9.57, 2.43, 46.25], [-6.23, 3.42, 45.08], [-0.1, 2.07, 45.08], [-4.71, 1.03, 45.05], [-10.73, 4.5, 45.06], [-3.19, 5.61, 45.07], [-9.3, 6.92, 45.05], [-10.01, 5.59, 43.69], [-3.96, 6.89, 43.69], [-6.57, 4.31, 43.69], [-0.52, 1.19, 43.69], [-8.26, 4.72, 43.68], [-2.23, 0.83, 43.69], [-5.57, 5.71, 43.69], [-11.71, 6.7, 43.69], [-9.3, 6.92, 42.32], [-3.17, 5.58, 42.34], [-10.74, 4.5, 42.31], [-4.69, 1.0, 42.29], [-0.1, 2.08, 42.31], [-6.21, 3.39, 42.32], [-11.46, 3.4, 40.93], [-5.44, 2.1, 40.93], [-2.84, 4.69, 40.94], [-8.88, 0.84, 40.93], [-1.15, 4.27, 40.93], [-7.18, 1.2, 40.94], [-3.84, 3.29, 40.93], [-9.76, 2.29, 40.93], [-6.23, 3.42, 39.58], [-0.1, 2.07, 39.57], [-4.71, 1.03, 39.54], [-10.73, 4.5, 39.56], [-3.19, 5.61, 39.57], [-9.3, 6.92, 39.55], [-10.01, 5.59, 38.18], [-3.96, 6.89, 38.18], [-6.57, 4.31, 38.19], [-0.52, 1.19, 38.18], [-8.26, 4.72, 38.18], [-2.23, 0.83, 38.18], [-5.57, 5.71, 38.18], [-11.71, 6.7, 38.18], [-9.26, 0.09, 36.92], [-3.1, 5.67, 36.7], [-10.68, 4.61, 36.7], [-4.64, 0.97, 36.72], [-0.02, 2.1, 36.82], [-6.18, 3.36, 36.85], [-11.42, 3.31, 35.47], [-5.38, 2.19, 35.41], [-2.75, 4.64, 35.42], [-8.74, 1.0, 35.64], [-1.06, 4.16, 35.41], [-7.06, 1.09, 35.56], [-3.76, 3.28, 35.57], [-9.53, 2.48, 35.58], [-6.4, 3.42, 34.19], [-11.76, 1.93, 34.11], [-4.66, 1.36, 33.85], [-10.76, 4.48, 33.96], [-3.05, 5.33, 33.91], [-9.25, 0.07, 34.21], [-9.89, 5.77, 33.05], [-3.84, 6.89, 32.91], [-6.55, 4.47, 32.81], [-0.32, 1.14, 32.68], [-8.32, 5.03, 32.38], [-1.93, 0.59, 32.99], [-5.54, 5.83, 33.1], [-11.19, 6.76, 32.13], [-3.96, 0.04, 31.17], [-0.31, 2.22, 31.51], [-6.02, 3.69, 31.53]], "relaxed_positions_A": [[-6.03, 3.49, 6.93], [-8.04, 2.33, 8.2], [-8.04, 2.32, 11.0], [-4.02, 0.0, 12.27], [-8.04, 2.32, 15.37], [-6.03, 1.16, 16.64], [-6.03, 1.16, 19.43], [-8.04, 2.32, 20.7], [-6.03, 1.16, 23.8], [-8.04, 0.0, 25.06], [-10.07, 3.49, 27.84], [-6.07, 1.15, 29.13], [-8.04, 0.01, 6.93], [-10.05, 5.81, 8.2], [-10.06, 5.81, 11.0], [-6.03, 3.48, 12.27], [-10.06, 5.81, 15.37], [-8.04, 4.64, 16.64], [-8.04, 4.64, 19.43], [-10.06, 5.81, 20.7], [-8.04, 4.64, 23.8], [-10.06, 3.48, 25.06], [0.02, 6.96, 27.85], [-8.05, 4.65, 29.07], [-2.01, 3.49, 6.93], [-4.02, 2.33, 8.2], [-4.02, 2.32, 11.0], [0.0, 0.0, 12.27], [-4.02, 2.32, 15.37], [-2.01, 1.16, 16.64], [-2.01, 1.16, 19.43], [-4.02, 2.32, 20.7], [-2.01, 1.16, 23.8], [-4.03, 6.96, 25.11], [-6.02, 3.45, 27.86], [-1.99, 1.15, 29.08], [-4.02, 0.01, 6.93], [-6.03, 5.81, 8.2], [-6.03, 5.81, 11.0], [-2.01, 3.48, 12.27], [-6.03, 5.81, 15.37], [-4.02, 4.64, 16.64], [-4.02, 4.64, 19.43], [-6.03, 5.81, 20.7], [-4.02, 4.64, 23.8], [-6.03, 3.48, 25.08], [-8.04, 0.02, 27.82], [-4.01, 4.59, 29.12], [-10.05, 3.49, 6.93], [-12.06, 2.33, 8.2], [0.0, 2.32, 11.0], [-8.04, 0.0, 12.27], [0.0, 2.32, 15.37], [-10.06, 1.16, 16.64], [-10.06, 1.16, 19.43], [0.0, 2.32, 20.7], [-10.06, 1.16, 23.8], [0.0, 0.0, 25.07], [-1.99, 3.48, 27.85], [-10.04, 1.16, 29.12], [-12.06, 0.01, 6.93], [-2.01, 5.81, 8.2], [-2.01, 5.81, 11.0], [-10.06, 3.48, 12.27], [-2.01, 5.81, 15.37], [-12.07, 4.64, 16.64], [0.0, 4.64, 19.43], [-2.01, 5.81, 20.7], [0.0, 4.64, 23.8], [-2.01, 3.48, 25.07], [-4.03, 6.94, 27.92], [0.01, 4.65, 29.13], [-5.99, 3.73, 50.35], [-0.55, 2.07, 50.38], [-3.89, 0.02, 50.67], [-9.86, 5.79, 48.82], [-3.86, 6.86, 48.95], [-6.57, 4.48, 49.1], [-0.38, 1.08, 49.18], [-8.35, 5.0, 49.55], [-1.92, 0.46, 48.73], [-5.6, 5.85, 48.77], [-11.2, 6.73, 49.71], [-9.15, 0.16, 47.78], [-3.17, 5.28, 47.87], [-10.69, 4.56, 47.78], [-4.67, 1.34, 47.97], [-11.79, 2.01, 47.81], [-6.4, 3.41, 47.7], [-11.47, 3.32, 46.41], [-5.41, 2.21, 46.48], [-2.8, 4.62, 46.38], [-8.76, 0.98, 46.26], [-1.09, 4.21, 46.43], [-7.09, 1.1, 46.26], [-3.75, 3.23, 46.22], [-9.58, 2.44, 46.25], [-6.25, 3.43, 45.08], [-0.12, 2.09, 45.07], [-4.73, 1.05, 45.04], [-10.75, 4.51, 45.06], [-3.2, 5.62, 45.07], [-9.31, 6.94, 45.05], [-10.02, 5.61, 43.68], [-3.98, 6.91, 43.68], [-6.58, 4.33, 43.69], [-0.54, 1.2, 43.69], [-8.27, 4.74, 43.68], [-2.24, 0.84, 43.68], [-5.58, 5.72, 43.69], [-11.73, 6.72, 43.69], [-9.32, 6.94, 42.31], [-3.19, 5.6, 42.33], [-10.75, 4.52, 42.31], [-4.7, 1.02, 42.29], [-0.11, 2.09, 42.3], [-6.22, 3.41, 42.31], [-11.47, 3.42, 40.93], [-5.46, 2.12, 40.93], [-2.85, 4.7, 40.94], [-8.9, 0.86, 40.93], [-1.16, 4.29, 40.93], [-7.19, 1.22, 40.93], [-3.85, 3.31, 40.93], [-9.78, 2.31, 40.93], [-6.25, 3.43, 39.58], [-0.12, 2.09, 39.57], [-4.73, 1.05, 39.54], [-10.75, 4.51, 39.55], [-3.2, 5.62, 39.56], [-9.31, 6.94, 39.54], [-10.02, 5.61, 38.18], [-3.98, 6.91, 38.18], [-6.58, 4.33, 38.18], [-0.54, 1.2, 38.18], [-8.27, 4.74, 38.17], [-2.24, 0.84, 38.18], [-5.58, 5.72, 38.18], [-11.73, 6.72, 38.18], [-9.24, 0.1, 36.96], [-3.11, 5.69, 36.7], [-10.68, 4.62, 36.71], [-4.66, 0.98, 36.74], [-0.03, 2.11, 36.83], [-6.21, 3.36, 36.87], [-11.41, 3.32, 35.45], [-5.39, 2.2, 35.39], [-2.75, 4.64, 35.44], [-8.75, 0.99, 35.64], [-1.07, 4.16, 35.45], [-7.07, 1.11, 35.55], [-3.77, 3.29, 35.61], [-9.54, 2.48, 35.6], [-6.41, 3.44, 34.23], [-11.77, 1.95, 34.12], [-4.64, 1.37, 33.87], [-10.76, 4.49, 33.96], [-3.05, 5.3, 33.92], [-9.29, 0.05, 34.24], [-9.9, 5.78, 33.02], [-3.82, 6.89, 32.93], [-6.55, 4.5, 32.84], [-0.33, 1.15, 32.68], [-8.29, 5.06, 32.42], [-1.92, 0.58, 33.06], [-5.53, 5.84, 33.17], [-11.21, 6.79, 32.15], [-3.94, 0.02, 31.21], [-0.39, 2.25, 31.55], [-5.99, 3.71, 31.59]], "largest_force_eV_per_A": 0.017}, "notes_on_the_results": {"warnings": ["TaVO₅'s bare levels, and so the dipole, are those of its partly filled plane, and may be far from a real surface's. So may the line-up, where the crystals hardly bond.", "In r²SCAN's narrower gaps the two crystals' bands overlap, so charge that passes between them may make the offsets too small.", "The joined cell has rearranged, moving an atom of O in TaVO₅ by 1.3 Å, and another search could end elsewhere.", "Alone, the slab of TaVO₅ has rearranged, moving an atom of O by 1.3 Å, much as in the joined cell. Its bare levels are that slab's, and the work is measured against it."]}, "run_times": ["structure search with the learned potential PET-MAD and D3 (170 atoms): 420 s on 16 vCPUs (AMD EPYC).", "r²SCAN+rVV10 potentials and edges of a bulk crystal in our DFT code, 2 runs (4 to 28 atoms): 8 to 12 s each on 16 vCPUs (Intel Xeon).", "HSE06 band edges of a bulk crystal in our DFT code (4 atoms): 13 s on 16 vCPUs (AMD EPYC).", "HSE06 band edges of a bulk crystal in our DFT code (28 atoms): 8 s on 60 vCPUs (AMD EPYC).", "r²SCAN+rVV10 relaxation of a slab in our DFT code, 3 runs (72 to 170 atoms): 27 to 379 s each on 16 vCPUs (AMD EPYC).", "r²SCAN+rVV10 single point of a slab in our DFT code, 3 runs (72 to 170 atoms): 38 to 272 s each on 16 vCPUs (AMD EPYC)."]}